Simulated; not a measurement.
{"material": "P-6m2 WN(0001) on F-43m GaP(111)B", "family": "metals on semiconductors and insulators", "design": {"substrate": "GaP", "film": "WN", "fit": 1}, "method": "One abrupt interface between two stoichiometric slabs in vacuum, at 0 K, with the film strained to the substrate. Indices are on the axes of each space group's standard setting. Each crystal was relaxed beforehand in r²SCAN+rVV10 in VASP. The learned potential PET-MAD ranked its faces and endings, and with D3 chose the arrangement, and but for magnetic metals and some other magnets set the film's thinning and inner displacements and each slab's far face, which DFT holds as they are. r²SCAN+rVV10 in our DFT code (PAW, 480 eV, dipole correction) relaxed up to 6 Å on each side of the interface, and the same atoms of each slab alone, for up to three pairs of endings. The values are those of the pair with the highest work of separation less the cost of its two cuts, which is the potential's less what the bare slabs gain in DFT. Band edges are those of the unstrained bulk crystals in HSE06, plus any spin–orbit shift from r²SCAN in VASP, lined up by the atoms' potentials in each slab's middle, and followed to the interface along any field there.", "check_against_measurements": {"summary": "The barriers were compared with published measurements on 249 pairs, whatever face was measured and with a pair's two barriers related by its measured gap, and were 0.45 eV off for electrons and 0.53 for holes (root mean square), with the largest misses on wide gaps. Their differences between two substrates under one metal beat predicting none, though for electrons only narrowly without the gaps of over 5 eV, but those between two metals on one substrate didn't: they were 0.44 eV off against 0.38, though 70% of those measured at 0.2 eV or more had the right sign. The works were compared with those of 62 pairs, mostly from liquid drops on ceramics or glass and then raised by 28% (the median by which the solid metals' calculated surface energies exceed their liquids' measured surface tensions), and were 0.76 J/m² too high on average, most of all on nitrides, SiC and diamond, and their differences were worse than predicting none (1.04 against 0.54 J/m²). The dipole is unchecked. Where two metals' barriers were calculated to differ by 0.65 eV or more, the measured difference was typically a third of that, so a ranking of metals is the calculation's, and may not hold in real contacts. The 25 electron barriers that were calculated at 0.6 eV or less, with 1.5 eV or more for holes, were 0.5 eV too low on average. About a fifth of the library was added after this comparison: most of its magnets, ordered alloys and semimetals, every crystal of over 24 atoms, and those with Pr, Nd or a noble gas. Eleven electron barriers with those metals, seven of them Cr's, were then 0.77 eV off, or 0.43 without Cr on BN, which was 2.2 eV too low. Three more were stopped unfinished.", "properties": {"electron barrier": {"bar": "missed, with an error in a change of substrate of 0.63 eV, against a bar of 0.40 and 1.31 for predicting no change", "least_change_taken_as_resolved": "0.65 eV"}, "hole barrier": {"bar": "missed, with an error in a change of substrate of 0.80 eV, against a bar of 0.40 and 1.71 for predicting no change", "least_change_taken_as_resolved": "0.8 eV"}}, "failed": {"a barrier's change between two metals on one substrate": "an error of 0.44 eV, against a bar of 0.40 and 0.38 for predicting no change", "work of separation": "an error in a change of 1.04 J/m², against a bar of 0.45 and 0.54 for predicting no change"}}, "known_limit": "Against measurements of liquid metals on crystals with a gap, this method's works of separation did worse than predicting no change. They are those of ideal, clean faces, and can be many times the measured ones, above all on diamond, SiC and nitrides. Our DFT code often warns that a k-mesh, which is shifted off Γ, lacks the crystal's symmetry. For 107 bulk crystals with that warning, the HSE06 gaps were within 0.1 eV of VASP's. Its effect on the slabs is untested.", "warnings": ["Nothing tests how far the two crystals would react in time, or whether this interface could be grown. Other faces, endings or oxygen contents can give very different values."], "caution": "Some of these results are doubtful; see the notes after them.", "substrate": {"formula": "GaP", "space_group": "F-43m", "lattice_lengths_A": [5.434, 5.434, 5.434], "face": "(111)B", "cells_in_the_ending": 4, "outer_planes_before_relaxing": "P₃, Ga₄ at 0.8 Å", "on_the_relaxed_bare_face": "each element's outermost atom lies at a depth of 0.0 Å for P and 1.0 Å for Ga", "hse06_gap_eV": 2.21, "r2scan_rvv10_gap_without_spin_orbit_coupling_eV": 1.79, "spin_orbit_coupling_included": true, "bare_ionisation_energy_eV": 6.5, "bare_electron_affinity_eV": 4.29}, "film": {"formula": "WN", "space_group": "P-6m2", "lattice_lengths_A": [2.845, 2.845, 2.888], "face": "(0001)", "cells_in_the_ending": 1, "outer_planes_before_relaxing": "W, N at 1.4 Å, W at 2.9 Å", "on_the_relaxed_bare_face": "each element's outermost atom lies at a depth of 0.0 Å for W and 1.4 Å for N", "note": "The lattice lengths are the unstrained crystal's, and the bare levels the strained film's.", "bare_work_function_eV": 5.23}, "fit": "7 cells of WN(0001) on 4 of GaP(111)B, with [1-540] along [10-1], in 51.2 Å² and 120 atoms; the film is strained by +2.1% and +2.1% in the plane and −1.4% along its normal", "values": {"electron_barrier_eV": 0.77, "hole_barrier_eV": 1.45, "work_of_separation_J_per_m2": 3.69, "shortest_distance_across_A": 2.39, "interface_dipole_eV": 0.18}, "standard_errors": {}, "definitions": {"electron_barrier_eV": "The substrate's conduction edge less the Fermi level.", "hole_barrier_eV": "The Fermi level less the substrate's valence edge.", "work_of_separation_J_per_m2": "The energy to part the interface into two relaxed slabs, with the film still strained.", "shortest_distance_across_A": "The shortest distance between an atom of the substrate and one of the film.", "interface_dipole_eV": "How far joining raises the film's levels against the substrate's, from where a common vacuum level puts them."}, "search": ["the learned potential PET-MAD, with D3's dispersion, relaxed 64 placings of 4 pairs of endings, and has a work of separation of 3.50 J/m² for this one", "GaP(111)B is made neutral by a partly filled outer plane, and ends, before relaxing and in 4 cells of its face, in P₃, Ga₄ at 0.8 Å", "WN ends, before relaxing and in one cell of its face, in W, N at 1.4 Å, W at 2.9 Å"], "other_endings": ["in the same DFT with GaP ending in Ga, P₄ at 2.4 Å, which ranks 1.07 J/m² behind: electron barrier 1.45 eV, hole barrier 0.77 eV, dipole +0.81 eV and work of separation 2.49 J/m², with a bare ionisation energy of 5.18 eV for GaP and W–P nearest across (its joined cell's furthest atom, of Ga, moved 1.36 Å; less sure, for states deep in a bare slab's gap, a rearranged joined cell and a rearranged bare slab)"], "bonding": "shortest distance across 2.39 Å (W–P, the film's atom first); contacts within 1.17 times their covalent radii and 0.7 Å of both atoms' shortest: W–P 17.6 per nm² at 2.39–2.49 Å, W–Ga 19.5 per nm² at 2.53–3.01 Å", "structure": {"cell_A": [[7.685, 0.0, 0.0], [-3.843, 6.656, 0.0], [0.0, 0.0, 50.4]], "symbols": "P Ga Ga Ga Ga P P P P Ga Ga Ga Ga P P P P Ga Ga Ga Ga P P P P Ga Ga Ga Ga P P P P Ga Ga Ga Ga P P P P Ga Ga Ga Ga P P P P Ga Ga Ga Ga P P P P Ga Ga Ga Ga P P P N W N W N W N W N W N W N W N W N W N W N W N W N W N W N W N W N W N W N W N W N W N W N W N W N W N W N W N W", "substrate_atoms": 64, "positions_from_the_learned_potential_A": [[3.84, 4.44, 7.46], [2.14, 5.43, 8.98], [3.85, 2.47, 8.97], [-2.14, 5.43, 8.98], [0.0, 2.23, 9.77], [5.75, 3.34, 10.07], [3.84, 6.65, 10.07], [1.94, 3.34, 10.07], [3.84, 0.0, 9.44], [-0.0, 0.02, 12.4], [-1.9, 3.32, 12.4], [3.84, 0.0, 11.99], [1.91, 3.32, 12.4], [0.0, 4.5, 13.06], [1.97, 1.08, 13.06], [3.84, 4.44, 13.11], [5.71, 1.08, 13.06], [1.92, 1.11, 15.43], [-0.0, 4.44, 15.43], [5.76, 1.11, 15.43], [3.84, 4.44, 15.43], [1.92, 5.55, 16.21], [3.84, 2.22, 16.21], [-1.92, 5.55, 16.21], [0.0, 2.22, 16.21], [3.84, 2.22, 18.57], [1.92, 5.55, 18.57], [-0.0, 2.22, 18.57], [-1.92, 5.55, 18.57], [-0.0, 0.0, 19.35], [-1.92, 3.33, 19.35], [3.84, 0.0, 19.35], [1.92, 3.33, 19.35], [-1.92, 3.33, 21.7], [-0.0, 0.0, 21.7], [1.92, 3.33, 21.7], [3.84, 0.0, 21.7], [1.92, 1.11, 22.49], [-0.0, 4.44, 22.49], [5.76, 1.11, 22.49], [3.84, 4.44, 22.49], [0.0, 4.44, 24.84], [1.92, 1.11, 24.84], [3.84, 4.44, 24.84], [5.76, 1.11, 24.84], [3.84, 2.22, 25.62], [1.92, 5.55, 25.62], [-0.0, 2.22, 25.62], [-1.92, 5.55, 25.62], [1.96, 5.55, 27.95], [3.79, 2.26, 28.05], [-1.87, 5.53, 27.92], [-0.05, 2.22, 27.94], [-1.93, 3.35, 28.81], [-3.76, 6.65, 28.71], [1.79, 3.36, 28.79], [0.03, 6.64, 28.69], [-3.42, 6.62, 31.02], [-1.64, 3.56, 31.13], [0.1, 6.23, 30.98], [1.12, 3.63, 31.03], [2.56, 1.47, 31.57], [3.45, 4.32, 31.57], [5.95, 0.95, 31.39], [-1.69, 5.24, 42.94], [1.61, 0.17, 41.84], [-1.68, 5.24, 40.29], [1.61, 0.17, 38.95], [-1.68, 5.24, 37.56], [1.63, 0.18, 36.14], [-1.65, 5.24, 34.77], [1.6, 0.14, 33.33], [3.25, 4.29, 42.94], [2.71, 5.87, 41.84], [3.26, 4.29, 40.29], [2.71, 5.87, 38.95], [3.26, 4.29, 37.57], [2.7, 5.89, 36.11], [3.26, 4.3, 34.81], [2.75, 5.98, 33.24], [5.45, 2.39, 42.94], [4.9, 3.97, 41.84], [5.45, 2.39, 40.29], [4.9, 3.97, 38.95], [5.46, 2.38, 37.56], [4.91, 3.98, 36.16], [5.46, 2.37, 34.77], [4.93, 3.97, 33.42], [0.51, 3.34, 42.94], [-0.04, 4.92, 41.84], [0.51, 3.34, 40.29], [-0.04, 4.92, 38.95], [0.51, 3.34, 37.56], [-0.0, 4.93, 36.09], [0.52, 3.34, 34.75], [-0.07, 4.84, 33.15], [2.71, 1.44, 42.94], [2.16, 3.02, 41.84], [2.71, 1.43, 40.29], [2.16, 3.02, 38.95], [2.71, 1.44, 37.56], [2.16, 3.03, 36.13], [2.71, 1.44, 34.79], [2.2, 3.06, 33.32], [1.06, 6.19, 42.94], [4.35, 1.12, 41.84], [1.06, 6.19, 40.29], [4.35, 1.12, 38.95], [1.06, 6.19, 37.55], [4.36, 1.1, 36.11], [1.06, 6.17, 34.69], [4.38, 1.08, 33.25], [-0.04, 0.49, 42.94], [-0.59, 2.07, 41.84], [-0.04, 0.48, 40.29], [-0.59, 2.07, 38.95], [-0.03, 0.48, 37.55], [-0.56, 2.08, 36.12], [-0.02, 0.49, 34.75], [-0.65, 2.08, 33.29]], "relaxed_positions_A": [[3.84, 4.44, 7.46], [2.14, 5.43, 8.98], [3.85, 2.47, 8.97], [-2.14, 5.43, 8.98], [0.0, 2.23, 9.77], [5.75, 3.34, 10.07], [3.84, 6.65, 10.07], [1.94, 3.34, 10.07], [3.84, 0.0, 9.44], [-0.0, 0.02, 12.4], [-1.9, 3.32, 12.4], [3.84, 0.0, 11.99], [1.91, 3.32, 12.4], [0.0, 4.5, 13.06], [1.97, 1.08, 13.06], [3.84, 4.44, 13.11], [5.71, 1.08, 13.06], [1.92, 1.11, 15.43], [0.0, 4.44, 15.43], [5.76, 1.11, 15.43], [3.84, 4.44, 15.43], [1.92, 5.55, 16.21], [3.84, 2.22, 16.21], [-1.92, 5.55, 16.21], [0.0, 2.22, 16.21], [3.84, 2.22, 18.57], [1.92, 5.55, 18.57], [0.0, 2.22, 18.57], [-1.92, 5.55, 18.57], [0.0, 0.0, 19.35], [-1.92, 3.33, 19.35], [3.84, 0.0, 19.35], [1.92, 3.33, 19.35], [-1.92, 3.33, 21.7], [0.0, 0.0, 21.7], [1.92, 3.33, 21.7], [3.84, 0.0, 21.7], [1.92, 1.11, 22.49], [0.0, 4.44, 22.49], [5.76, 1.11, 22.49], [3.84, 4.44, 22.49], [0.0, 4.44, 24.84], [1.92, 1.11, 24.84], [3.84, 4.44, 24.84], [5.76, 1.11, 24.84], [3.84, 2.22, 25.62], [1.92, 5.55, 25.62], [0.0, 2.22, 25.62], [-1.92, 5.55, 25.62], [1.95, 5.55, 27.98], [3.76, 2.25, 28.08], [-1.89, 5.52, 27.94], [-0.03, 2.24, 27.95], [-1.95, 3.34, 28.8], [-3.77, 6.67, 28.73], [1.79, 3.38, 28.84], [0.01, 6.63, 28.72], [-3.38, 6.66, 31.04], [-1.63, 3.51, 31.12], [0.12, 6.12, 30.99], [0.92, 3.46, 31.09], [2.62, 1.5, 31.5], [3.46, 4.34, 31.53], [5.92, 0.92, 31.39], [-1.66, 5.26, 42.89], [1.63, 0.19, 41.79], [-1.66, 5.26, 40.24], [1.63, 0.19, 38.9], [-1.65, 5.25, 37.5], [1.64, 0.2, 36.09], [-1.62, 5.26, 34.72], [1.64, 0.17, 33.3], [3.28, 4.31, 42.89], [2.73, 5.89, 41.79], [3.28, 4.31, 40.24], [2.73, 5.89, 38.9], [3.29, 4.31, 37.53], [2.73, 5.9, 36.07], [3.3, 4.31, 34.8], [2.75, 5.99, 33.19], [5.47, 2.41, 42.89], [4.93, 3.99, 41.79], [5.48, 2.41, 40.24], [4.93, 3.99, 38.9], [5.49, 2.4, 37.49], [4.93, 3.97, 36.11], [5.52, 2.37, 34.68], [4.99, 4.0, 33.36], [0.53, 3.36, 42.89], [-0.01, 4.94, 41.79], [0.54, 3.36, 40.24], [-0.01, 4.94, 38.9], [0.54, 3.36, 37.51], [0.02, 4.94, 36.08], [0.57, 3.38, 34.71], [-0.03, 4.93, 33.23], [2.73, 1.46, 42.89], [2.18, 3.04, 41.79], [2.73, 1.46, 40.24], [2.18, 3.04, 38.9], [2.74, 1.45, 37.53], [2.19, 3.05, 36.09], [2.72, 1.48, 34.77], [2.24, 3.09, 33.24], [1.08, 6.21, 42.89], [4.38, 1.14, 41.79], [1.08, 6.21, 40.24], [4.38, 1.14, 38.9], [1.09, 6.22, 37.48], [4.38, 1.15, 36.06], [1.08, 6.2, 34.66], [4.35, 1.06, 33.19], [-0.02, 0.51, 42.89], [-0.56, 2.09, 41.79], [-0.01, 0.5, 40.24], [-0.56, 2.09, 38.9], [-0.01, 0.51, 37.47], [-0.53, 2.1, 36.06], [-0.01, 0.52, 34.67], [-0.56, 2.11, 33.19]], "largest_force_eV_per_A": 0.077}, "notes_on_the_results": {"warnings": ["Alone, the slab of GaP has states deep in its gap, as a face that isn't fully reconstructed does. Its bare levels, the dipole and the work may therefore be far from a real surface's, and so may the line-up where the crystals hardly bond."]}, "run_times": ["structure search with the learned potential PET-MAD and D3 (120 atoms): 291 s on 16 vCPUs (Intel Xeon).", "r²SCAN+rVV10 potentials and edges of a bulk crystal in our DFT code (2 atoms): 3 s on 16 vCPUs (AMD EPYC).", "HSE06 band edges of a bulk crystal in our DFT code (2 atoms): 8 s on 16 vCPUs (Intel Xeon).", "r²SCAN+rVV10 relaxation of a slab in our DFT code, 5 runs (56 to 120 atoms): 150 to 893 s each on 16 vCPUs (AMD EPYC, Intel Xeon).", "r²SCAN+rVV10 single point of a slab in our DFT code, 2 runs (120 atoms): 257 to 334 s each on 60 vCPUs (AMD EPYC, Intel Xeon).", "r²SCAN+rVV10 single point of a slab in our DFT code, 3 runs (56 to 64 atoms): 71 to 426 s each on 16 vCPUs (AMD EPYC, Intel Xeon)."]}